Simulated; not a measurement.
{"material": "I4₁md NbAs(001) on Pnma SrY₂O₄(001)", "family": "metals on semiconductors and insulators", "design": {"substrate": "SrY2O4", "film": "NbAs", "fit": 1}, "method": "One abrupt interface between two stoichiometric slabs in vacuum, at 0 K, with the film strained to the substrate. The bulk runs that line the slabs up are on that build too, but HSE06's edges are from an earlier one, and keep the places that they have there against the middle of r²SCAN+rVV10's gap. Indices are on the axes of each space group's standard setting. Each crystal was relaxed beforehand in r²SCAN+rVV10 in VASP. The learned potential PET-MAD ranked its faces and endings, and with D3 chose the arrangement, and but for magnetic metals and some other magnets set the film's thinning and inner displacements and each slab's far face, which DFT holds as they are. On earlier builds of our DFT code (PAW, 480 eV, dipole correction), r²SCAN+rVV10 first relaxed up to 6 Å on each side of the interface, and the same atoms of each slab alone, for up to three pairs of endings. The reported pair is the one that then had the highest work of separation less the cost of its two cuts, which is the potential's less what the bare slabs gain in DFT. The (001) of NbAs is cut with its metal outermost. Wherever its bare slab's outer plane isn't yet wholly of As, the method starts that slab again with its outer bilayer slid and turned over, so that each Nb lies over an atom of As in the next bilayer, and each As over one of Nb. The film is then joined to the substrate again. PET-MAD, with D3, tries 48 placings of the two relaxed slabs as rigid bodies, and r²SCAN+rVV10 relaxes the best. That cell ends 0.53 J/m² below the first, so it's reported, and its positions from the learned potential are that placing's. In the reported joined cell, NbAs's outer plane is wholly of As. The other bare slab is the search's own, and may not be its lowest. Band edges are those of the unstrained bulk crystals in HSE06, plus any spin–orbit shift, lined up by the atoms' potentials in each slab's middle, and followed to the interface along any field there. The spin–orbit shifts of SrY₂O₄ are from r²SCAN in VASP.", "check_against_measurements": {"summary": "The barriers were compared with published measurements on 249 pairs, whatever face was measured and with a pair's two barriers related by its measured gap, and were 0.45 eV off for electrons and 0.53 for holes (root mean square), with the largest misses on wide gaps. Their differences between two substrates under one metal beat predicting none, though for electrons only narrowly without the gaps of over 5 eV, but those between two metals on one substrate didn't: they were 0.44 eV off against 0.38, though 70% of those measured at 0.2 eV or more had the right sign. The works were compared with those of 62 pairs, mostly from liquid drops on ceramics or glass and then raised by 28% (the median by which the solid metals' calculated surface energies exceed their liquids' measured surface tensions), and were 0.76 J/m² too high on average, most of all on nitrides, SiC and diamond, and their differences were worse than predicting none (1.04 against 0.54 J/m²). The dipole is unchecked. Where two metals' barriers were calculated to differ by 0.65 eV or more, the measured difference was typically a third of that, so a ranking of metals is the calculation's, and may not hold in real contacts. The 25 electron barriers that were calculated at 0.6 eV or less, with 1.5 eV or more for holes, were 0.5 eV too low on average. About a fifth of the library was added after this comparison: most of its magnets, ordered alloys and semimetals, every crystal of over 24 atoms, and those with Pr, Nd or a noble gas. Eleven electron barriers with those metals, seven of them Cr's, were then 0.77 eV off, or 0.43 without Cr on BN, which was 2.2 eV too low. Three more were stopped unfinished.", "properties": {"electron barrier": {"bar": "missed, with an error in a change of substrate of 0.63 eV, against a bar of 0.40 and 1.31 for predicting no change", "least_change_taken_as_resolved": "0.65 eV"}, "hole barrier": {"bar": "missed, with an error in a change of substrate of 0.80 eV, against a bar of 0.40 and 1.71 for predicting no change", "least_change_taken_as_resolved": "0.8 eV"}}, "failed": {"a barrier's change between two metals on one substrate": "an error of 0.44 eV, against a bar of 0.40 and 0.38 for predicting no change", "work of separation": "an error in a change of 1.04 J/m², against a bar of 0.45 and 0.54 for predicting no change"}}, "known_limit": "Against measurements of liquid metals on crystals with a gap, this method's works of separation did worse than predicting no change. They are those of ideal, clean faces, and can be many times the measured ones, above all on diamond, SiC and nitrides.", "warnings": ["Only those faces of SrY₂O₄ that have small cells were tried, so it may have one of lower energy.", "Nothing tests how far the two crystals would react in time, or whether this interface could be grown. Other faces, endings or oxygen contents can give very different values."], "caution": "Some of these results are doubtful; see the notes after them.", "substrate": {"formula": "SrY2O4", "space_group": "Pnma", "lattice_lengths_A": [10.03, 3.404, 11.889], "face": "(001)", "cells_in_the_ending": 1, "outer_planes_before_relaxing": "O, O at 0.5 Å, Sr at 0.8 Å, Y₂ at 1.3 Å", "on_the_relaxed_bare_face": "each element's outermost atom lies at a depth of 0.0 Å for O, 0.8 Å for Sr and 0.9 Å for Y", "hse06_gap_eV": 5.3, "r2scan_rvv10_gap_without_spin_orbit_coupling_eV": 4.25, "spin_orbit_coupling_included": true, "bare_ionisation_energy_eV": 6.34, "bare_electron_affinity_eV": 1.04}, "film": {"formula": "NbAs", "space_group": "I4_1md", "lattice_lengths_A": [3.454, 3.454, 11.718], "face": "(001)", "cells_in_the_ending": 1, "outer_planes_before_relaxing": "Nb, As at 1.0 Å, Nb at 2.9 Å", "on_the_relaxed_bare_face": "each element's outermost atom lies at a depth of 0.0 Å for As and 1.0 Å for Nb", "note": "The lattice lengths are the unstrained crystal's, and the bare levels the strained film's.", "bare_work_function_eV": 4.43}, "fit": "3 cells of NbAs(001) on 1 of SrY₂O₄(001), with [010] along [010], in 34.1 Å² and 80 atoms; the film is strained by −1.4% and −3.2% in the plane and +2.6% along its normal", "values": {"electron_barrier_eV": 2.63, "hole_barrier_eV": 2.67, "work_of_separation_J_per_m2": 0.92, "shortest_distance_across_A": 2.28, "interface_dipole_eV": 0.76}, "standard_errors": {}, "definitions": {"electron_barrier_eV": "The substrate's conduction edge less the Fermi level.", "hole_barrier_eV": "The Fermi level less the substrate's valence edge.", "work_of_separation_J_per_m2": "The energy to part the interface into two relaxed slabs, with the film still strained.", "shortest_distance_across_A": "The shortest distance between an atom of the substrate and one of the film.", "interface_dipole_eV": "How far joining raises the film's levels against the substrate's, from where a common vacuum level puts them."}, "search": ["the learned potential PET-MAD, with D3's dispersion, relaxed 32 placings, and has a work of separation of 2.74 J/m² for the first joined cell, against its own bare slabs", "SrY₂O₄ ends, before relaxing and in one cell of its face, in O, O at 0.5 Å, Sr at 0.8 Å, Y₂ at 1.3 Å", "NbAs ends, before relaxing and in one cell of its face, in Nb, As at 1.0 Å, Nb at 2.9 Å"], "other_endings": [], "bonding": "shortest distance across 2.28 Å (Nb–O, the film's atom first); contacts within 1.17 times their covalent radii and 0.7 Å of both atoms' shortest: Nb–O 2.9 per nm² at 2.28 Å, As–Y 8.8 per nm² at 3.09–3.44 Å, As–Sr 5.9 per nm² at 3.17 Å", "structure": {"cell_A": [[3.404, 0.0, 0.0], [0.0, 10.03, 0.0], [0.0, 0.0, 48.0]], "symbols": "O O Sr Y Y O O O O Y Y Sr O O O O Sr Y Y O O O O Y Y Sr O O O O Sr Y Y O O O O Y Y Sr O O O O Sr Y Y O O O O Y Y Sr O O As Nb As Nb As Nb As Nb As Nb As Nb As Nb As Nb As Nb As Nb As Nb As Nb", "substrate_atoms": 56, "positions_from_the_learned_potential_A": [[0.85, 9.71, 6.78], [2.55, 2.81, 7.36], [0.85, 7.52, 7.53], [0.85, 3.99, 7.91], [2.55, 0.62, 7.7], [2.55, 5.67, 8.01], [2.55, 8.54, 9.03], [0.85, 1.19, 9.4], [0.85, 4.26, 10.06], [0.85, 9.24, 10.47], [2.55, 5.8, 10.46], [2.55, 2.4, 10.85], [0.85, 7.08, 11.26], [2.55, 9.88, 11.7], [2.55, 4.87, 12.5], [0.85, 2.12, 12.99], [2.55, 7.5, 13.29], [2.55, 0.78, 13.74], [0.85, 4.24, 13.76], [0.85, 9.28, 14.15], [0.85, 6.28, 14.84], [2.55, 3.75, 15.31], [2.55, 0.75, 16.0], [2.55, 5.79, 16.39], [0.85, 9.25, 16.4], [0.85, 2.53, 16.86], [2.55, 7.91, 17.16], [0.85, 5.16, 17.65], [0.85, 0.15, 18.44], [2.55, 2.89, 18.93], [0.85, 7.55, 19.23], [0.85, 4.24, 19.69], [2.55, 0.77, 19.7], [2.55, 5.77, 20.1], [2.55, 8.76, 20.78], [0.85, 1.27, 21.25], [0.85, 4.26, 21.94], [0.85, 9.26, 22.33], [2.55, 5.79, 22.35], [2.55, 2.48, 22.8], [0.85, 7.14, 23.1], [2.55, 9.88, 23.59], [2.55, 4.82, 24.34], [0.85, 2.06, 24.85], [2.55, 7.43, 25.21], [2.55, 0.77, 25.63], [0.85, 4.23, 25.59], [0.85, 9.26, 26.04], [0.85, 6.2, 26.67], [2.55, 3.55, 27.05], [2.55, 0.66, 28.07], [2.55, 5.65, 28.35], [0.85, 9.02, 28.18], [0.85, 2.53, 28.53], [2.55, 7.83, 28.72], [0.85, 4.72, 29.29], [2.57, 2.96, 41.22], [0.87, 4.63, 40.24], [0.87, 2.96, 38.23], [2.57, 4.63, 37.21], [0.87, 4.63, 35.26], [2.57, 2.96, 34.25], [2.57, 6.3, 31.44], [0.87, 7.97, 32.48], [2.57, 9.64, 41.22], [0.87, 1.28, 40.24], [0.87, 9.64, 38.23], [2.57, 1.29, 37.21], [0.87, 1.29, 35.26], [2.57, 9.64, 34.25], [2.57, 9.64, 31.44], [0.87, 4.63, 32.48], [2.57, 6.3, 41.22], [0.87, 7.97, 40.24], [0.87, 6.3, 38.23], [2.57, 7.97, 37.21], [0.87, 7.97, 35.26], [2.57, 6.3, 34.25], [2.57, 2.96, 31.44], [0.87, 1.29, 32.48]], "relaxed_positions_A": [[0.85, 9.71, 6.78], [2.55, 2.81, 7.36], [0.85, 7.52, 7.53], [0.85, 3.99, 7.91], [2.55, 0.62, 7.7], [2.55, 5.67, 8.01], [2.55, 8.54, 9.03], [0.85, 1.19, 9.4], [0.85, 4.26, 10.06], [0.85, 9.24, 10.47], [2.55, 5.8, 10.46], [2.55, 2.4, 10.85], [0.85, 7.08, 11.26], [2.55, 9.88, 11.7], [2.55, 4.87, 12.5], [0.85, 2.12, 12.99], [2.55, 7.5, 13.29], [2.55, 0.78, 13.74], [0.85, 4.24, 13.76], [0.85, 9.28, 14.15], [0.85, 6.28, 14.84], [2.55, 3.75, 15.31], [2.55, 0.75, 16.0], [2.55, 5.79, 16.39], [0.85, 9.25, 16.4], [0.85, 2.53, 16.86], [2.55, 7.91, 17.16], [0.85, 5.16, 17.65], [0.85, 0.15, 18.44], [2.55, 2.89, 18.93], [0.85, 7.55, 19.23], [0.85, 4.24, 19.69], [2.55, 0.77, 19.7], [2.55, 5.77, 20.1], [2.55, 8.76, 20.78], [0.85, 1.27, 21.25], [0.85, 4.26, 21.94], [0.85, 9.26, 22.33], [2.55, 5.79, 22.35], [2.55, 2.48, 22.8], [0.85, 7.14, 23.1], [2.55, 9.88, 23.59], [2.55, 4.82, 24.36], [0.85, 2.06, 24.88], [2.55, 7.43, 25.3], [2.55, 0.75, 25.61], [0.85, 4.21, 25.59], [0.85, 9.25, 26.03], [0.85, 6.1, 26.73], [2.56, 3.67, 27.14], [2.55, 0.74, 27.93], [2.56, 5.68, 28.31], [0.85, 9.14, 28.21], [0.85, 2.53, 28.56], [2.55, 7.85, 28.36], [0.85, 4.84, 29.56], [2.55, 3.11, 40.93], [0.85, 4.79, 39.95], [0.86, 3.11, 37.94], [2.56, 4.79, 36.92], [0.86, 4.78, 34.94], [2.56, 3.14, 33.94], [2.56, 6.65, 31.24], [0.86, 8.2, 32.28], [2.55, 9.8, 40.93], [0.85, 1.44, 39.95], [0.86, 9.8, 37.94], [2.56, 1.44, 36.92], [0.86, 1.48, 34.98], [2.56, 9.8, 34.01], [2.56, 9.83, 31.12], [0.86, 4.82, 31.83], [2.55, 6.46, 40.93], [0.85, 8.13, 39.95], [0.86, 6.46, 37.94], [2.56, 8.13, 36.92], [0.86, 8.09, 34.99], [2.56, 6.43, 33.96], [2.56, 2.98, 31.2], [0.86, 1.4, 32.27]], "largest_force_eV_per_A": 0.066}, "notes_on_the_results": {"warnings": ["The joined cell has rearranged, moving an atom of Nb in NbAs by 2.2 Å, and another search could end elsewhere.", "Alone, the slab of NbAs has rearranged, moving an atom of Nb by 2.1 Å, much as in the joined cell. Its bare levels are that slab's, and the work is measured against it.", "The new slab is one more start, and not a search of the face's reconstructions, and the second joined cell is one more placing. A lower joined cell would have a higher work, and could have another line-up and dipole. The comparison with measurements had each search's own bare slabs and joined cell, so it doesn't test a work that is found this way."]}, "run_times": ["structure search with the learned potential PET-MAD and D3 (80 atoms): 131 s on 16 vCPUs (AMD EPYC).", "r²SCAN+rVV10 potentials and edges of a bulk crystal in our DFT code (28 atoms): 9 s on 16 vCPUs (AMD EPYC).", "HSE06 band edges of a bulk crystal in our DFT code (28 atoms): 7 s on 60 vCPUs (AMD EPYC).", "r²SCAN+rVV10 relaxation of a slab in our DFT code, 3 runs (24 to 80 atoms): 36 to 495 s each on 16 vCPUs (AMD EPYC, Intel Xeon).", "r²SCAN+rVV10 single point of a slab in our DFT code, 3 runs (24 to 80 atoms): 44 to 391 s each on 16 vCPUs (Intel Xeon).", "r²SCAN+rVV10 single point of a slab in our DFT code, 3 runs (56 to 80 atoms): 177 to 298 s each on 16 vCPUs (AMD EPYC, Intel Xeon).", "r²SCAN+rVV10 single point of a slab in our DFT code, 2 runs (24 atoms): 40 to 79 s each on 8 vCPUs (AMD EPYC, Intel Xeon).", "potentials and band edges of a bulk crystal in our DFT code, in r²SCAN+rVV10 (28 atoms): 39 s on 16 vCPUs (Intel Xeon).", "r²SCAN+rVV10 relaxation of a slab in our DFT code (24 atoms): 59 s on 8 vCPUs (AMD EPYC).", "search of a film's placings with the learned potential PET-MAD and D3 (80 atoms): 61 s on 16 vCPUs (AMD EPYC).", "r²SCAN+rVV10 relaxation of a slab in our DFT code (80 atoms): 431 s on 16 vCPUs (Intel Xeon).", "HSE06 band edges of SrY₂O₄, at listed points and over the zone, in our DFT code (28 atoms): 31 s on 16 vCPUs (AMD EPYC)."]}